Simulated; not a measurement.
{"material": "P4/mbm Hf₃Si₂(100) on P2₁/c SrNb₂O₆(101)", "family": "metals on semiconductors and insulators", "design": {"substrate": "SrNb2O6", "film": "Hf3Si2", "fit": 1}, "method": "One abrupt interface between two stoichiometric slabs in vacuum, at 0 K, with the film strained to the substrate. Indices are on the axes of each space group's standard setting. Each crystal was relaxed beforehand in r²SCAN+rVV10 in VASP. The learned potential PET-MAD ranked its faces and endings, and with D3 chose the arrangement, and but for magnetic metals and some other magnets set the film's thinning and inner displacements and each slab's far face, which DFT holds as they are. r²SCAN+rVV10 in our DFT code (PAW, 480 eV, dipole correction) relaxed up to 6 Å on each side of the interface, and the same atoms of each slab alone, for up to three pairs of endings. The values are those of the pair with the highest work of separation less the cost of its two cuts, which is the potential's less what the bare slabs gain in DFT. Band edges are those of the unstrained bulk crystals in HSE06, plus any spin–orbit shift from r²SCAN in VASP, lined up by the atoms' potentials in each slab's middle, and followed to the interface along any field there.", "check_against_measurements": {"summary": "The barriers were compared with published measurements on 249 pairs, whatever face was measured and with a pair's two barriers related by its measured gap, and were 0.45 eV off for electrons and 0.53 for holes (root mean square), with the largest misses on wide gaps. Their differences between two substrates under one metal beat predicting none, though for electrons only narrowly without the gaps of over 5 eV, but those between two metals on one substrate didn't: they were 0.44 eV off against 0.38, though 70% of those measured at 0.2 eV or more had the right sign. The works were compared with those of 62 pairs, mostly from liquid drops on ceramics or glass and then raised by 28% (the median by which the solid metals' calculated surface energies exceed their liquids' measured surface tensions), and were 0.76 J/m² too high on average, most of all on nitrides, SiC and diamond, and their differences were worse than predicting none (1.04 against 0.54 J/m²). The dipole is unchecked. Where two metals' barriers were calculated to differ by 0.65 eV or more, the measured difference was typically a third of that, so a ranking of metals is the calculation's, and may not hold in real contacts. The 25 electron barriers that were calculated at 0.6 eV or less, with 1.5 eV or more for holes, were 0.5 eV too low on average. About a fifth of the library was added after this comparison: most of its magnets, ordered alloys and semimetals, every crystal of over 24 atoms, and those with Pr, Nd or a noble gas. Eleven electron barriers with those metals, seven of them Cr's, were then 0.77 eV off, or 0.43 without Cr on BN, which was 2.2 eV too low. Three more were stopped unfinished.", "properties": {"electron barrier": {"bar": "missed, with an error in a change of substrate of 0.63 eV, against a bar of 0.40 and 1.31 for predicting no change", "least_change_taken_as_resolved": "0.65 eV"}, "hole barrier": {"bar": "missed, with an error in a change of substrate of 0.80 eV, against a bar of 0.40 and 1.71 for predicting no change", "least_change_taken_as_resolved": "0.8 eV"}}, "failed": {"a barrier's change between two metals on one substrate": "an error of 0.44 eV, against a bar of 0.40 and 0.38 for predicting no change", "work of separation": "an error in a change of 1.04 J/m², against a bar of 0.45 and 0.54 for predicting no change"}}, "known_limit": "Against measurements of liquid metals on crystals with a gap, this method's works of separation did worse than predicting no change. They are those of ideal, clean faces, and can be many times the measured ones, above all on diamond, SiC and nitrides.", "warnings": ["Only those faces of SrNb₂O₆ that have small cells were tried, so it may have one of lower energy.", "Nothing tests how far the two crystals would react in time, or whether this interface could be grown. Other faces, endings or oxygen contents can give very different values."], "caution": "Some of these results are doubtful; see the notes after them.", "substrate": {"formula": "SrNb2O6", "space_group": "P2_1/c", "lattice_lengths_A": [7.688, 5.586, 11.003], "face": "(101)", "cells_in_the_ending": 1, "outer_planes_before_relaxing": "O, O₂ at 0.6 Å, Nb₂O₂ at 1.0 Å, SrO at 1.5 Å (the cut goes through a plane of O₂, and leaves it partly filled, with O)", "on_the_relaxed_bare_face": "each element's outermost atom lies at a depth of 0.0 Å for O, 1.4 Å for Sr and 1.5 Å for Nb", "hse06_gap_eV": 4.51, "r2scan_rvv10_gap_without_spin_orbit_coupling_eV": 3.51, "spin_orbit_coupling_included": true, "bare_ionisation_energy_eV": 8.46, "bare_electron_affinity_eV": 3.95}, "film": {"formula": "Hf3Si2", "space_group": "P4/mbm", "lattice_lengths_A": [6.986, 6.986, 3.644], "face": "(100)", "cells_in_the_ending": 1, "outer_planes_before_relaxing": "Hf, Si at 0.9 Å, Hf at 1.2 Å, Hf at 2.3 Å", "on_the_relaxed_bare_face": "each element's outermost atom lies at a depth of 0.0 Å for Hf and 0.8 Å for Si", "note": "The lattice lengths are the unstrained crystal's, and the bare levels the strained film's.", "bare_work_function_eV": 3.33}, "fit": "6 cells of Hf₃Si₂(100) on 2 of SrNb₂O₆(101), with [001] along [010], in 150.4 Å² and 336 atoms; the film is strained by +2.2% and −3.7% in the plane and +0.3% along its normal", "values": {"electron_barrier_eV": 0.24, "hole_barrier_eV": 4.27, "work_of_separation_J_per_m2": 2.69, "shortest_distance_across_A": 2.01, "interface_dipole_eV": -0.86}, "standard_errors": {"electron_barrier_eV": 0.2, "hole_barrier_eV": 0.2, "interface_dipole_eV": 0.2}, "definitions": {"electron_barrier_eV": "The substrate's conduction edge less the Fermi level.", "hole_barrier_eV": "The Fermi level less the substrate's valence edge.", "work_of_separation_J_per_m2": "The energy to part the interface into two relaxed slabs, with the film still strained.", "shortest_distance_across_A": "The shortest distance between an atom of the substrate and one of the film.", "interface_dipole_eV": "How far joining raises the film's levels against the substrate's, from where a common vacuum level puts them.", "standard_errors": "Rough allowances for tied endings, a field in a slab, charge in r²SCAN's bands or a semimetal's gap on the k-mesh. They aren't statistical, and leave out the method's own error."}, "search": ["the learned potential PET-MAD, with D3's dispersion, relaxed 48 placings of 3 pairs of endings, and has a work of separation of 2.76 J/m² for this one", "SrNb₂O₆ ends, before relaxing and in one cell of its face, in O, O₂ at 0.6 Å, Nb₂O₂ at 1.0 Å, SrO at 1.5 Å (the cut goes through a plane of O₂, and leaves it partly filled, with O)", "Hf₃Si₂ ends, before relaxing and in one cell of its face, in Hf, Si at 0.9 Å, Hf at 1.2 Å, Hf at 2.3 Å"], "other_endings": ["in the same DFT with Hf₃Si₂ ending in Hf, Si at 0.3 Å, Hf at 1.2 Å, Si at 2.1 Å, which ranks 0.65 J/m² behind: electron barrier 0.25 eV, hole barrier 4.26 eV, dipole −0.34 eV and work of separation 2.23 J/m², with a bare work function of 3.86 eV for Hf₃Si₂ and Si–O nearest across (its joined cell's furthest atom, of O, moved 2.48 Å; less sure, for charge in r²SCAN's own bands, a rearranged joined cell and the start of a reaction or of mixing)", "in the same DFT with Hf₃Si₂ ending in Si, Hf at 0.3 Å, Hf at 1.4 Å, Si at 1.8 Å, which ranks 1.36 J/m² behind: electron barrier 0.26 eV, hole barrier 4.25 eV, dipole −0.05 eV and work of separation 1.34 J/m², with a bare work function of 4.16 eV for Hf₃Si₂ and Si–O nearest across (its joined cell's furthest atom, of Sr, moved 1.68 Å; less sure, for charge in r²SCAN's own bands and a rearranged joined cell)"], "bonding": "shortest distance across 2.01 Å (Hf–O, the film's atom first); contacts within 1.17 times their covalent radii and 0.7 Å of both atoms' shortest: Hf–O 16.0 per nm² at 2.01–2.31 Å, Si–Nb 4.0 per nm² at 2.54–2.73 Å", "structure": {"cell_A": [[11.173, 0.0, 0.0], [0.0, 13.462, 0.0], [0.0, 0.0, 46.08]], "symbols": "O O O O Nb O Nb Sr O O Sr Nb O Nb O O O O O O O O Nb O Nb Sr O O Sr Nb O Nb O O O O O O O O Nb O Nb Sr O O Sr Nb O Nb O O O O O O O O Nb O Nb Sr O O Sr Nb O Nb O O O O O O O O Nb O Nb Sr O O Sr Nb O Nb O O O O O O O O Nb O Nb Sr O O Sr Nb O Nb O O O O O O O O Nb O Nb Sr O O Sr Nb O Nb O O O O O O O O Nb O Nb Sr O O Sr Nb O Nb O O O O O O O O Nb O Nb Sr O O Sr Nb O Nb O O O O O O O O Nb O Nb Sr O O Sr Nb O Nb O O O O O O O O Nb O Nb Sr O O Sr Nb O Nb O O O O O O O O Nb O Nb Sr O O Sr Nb O Nb O O O O Si Hf Hf Si Hf Si Hf Hf Si Hf Si Hf Hf Si Hf Si Hf Hf Si Hf Si Hf Hf Si Hf Si Hf Hf Si Hf Si Hf Hf Si Hf Si Hf Hf Si Hf Si Hf Hf Si Hf Si Hf Hf Si Hf Si Hf Hf Si Hf Si Hf Hf Si Hf Si Hf Hf Si Hf Si Hf Hf Si Hf Si Hf Hf Si Hf Si Hf Hf Si Hf Si Hf Hf Si Hf Si Hf Hf Si Hf Si Hf Hf Si Hf Si Hf Hf Si Hf Si Hf Hf Si Hf Si Hf Hf Si Hf Si Hf Hf Si Hf Si Hf Hf Si Hf", "substrate_atoms": 216, "positions_from_the_learned_potential_A": [[3.03, 0.46, 6.73], [4.66, 6.92, 7.15], [0.66, 4.1, 7.57], [3.69, 10.93, 7.67], [2.61, 1.32, 8.17], [1.75, 8.81, 7.76], [0.17, 7.81, 8.24], [2.81, 5.28, 8.15], [3.66, 2.92, 8.23], [0.7, 1.45, 8.42], [5.27, 12.52, 8.66], [2.9, 9.95, 8.9], [4.67, 8.91, 9.24], [5.56, 3.25, 8.97], [0.96, 6.52, 9.3], [3.14, 0.13, 9.49], [1.52, 11.08, 9.6], [4.48, 4.79, 9.9], [1.3, 3.92, 10.17], [3.95, 11.17, 10.39], [2.47, 8.63, 10.68], [4.81, 2.1, 10.78], [0.23, 5.6, 11.07], [0.78, 13.23, 11.0], [2.58, 12.29, 11.1], [0.18, 9.73, 11.43], [4.84, 7.16, 11.52], [2.07, 6.02, 11.71], [3.04, 3.6, 11.88], [5.39, 0.97, 12.11], [3.58, 13.45, 12.2], [2.94, 7.65, 12.18], [2.0, 11.12, 12.44], [5.4, 4.56, 12.55], [1.23, 2.04, 12.81], [4.02, 9.25, 13.14], [1.57, 8.47, 13.24], [4.36, 2.21, 13.56], [0.18, 13.16, 13.83], [3.59, 6.59, 13.93], [2.64, 10.11, 14.17], [2.01, 4.27, 14.2], [0.19, 3.32, 14.23], [2.6, 0.67, 14.52], [3.55, 11.69, 14.7], [0.76, 10.55, 14.82], [5.39, 8.1, 15.0], [2.99, 5.45, 15.29], [4.8, 4.5, 15.32], [5.43, 12.12, 15.35], [0.8, 2.18, 15.58], [2.98, 9.07, 15.69], [1.57, 6.56, 15.95], [4.36, 0.3, 16.28], [1.22, 12.99, 16.38], [4.02, 6.73, 16.71], [2.61, 4.22, 16.97], [4.79, 11.11, 17.08], [0.15, 1.17, 17.31], [0.78, 8.79, 17.34], [2.6, 7.84, 17.37], [0.2, 5.19, 17.66], [4.83, 2.74, 17.84], [2.04, 1.6, 17.96], [2.99, 12.62, 18.14], [5.39, 9.97, 18.43], [3.58, 9.02, 18.47], [2.95, 3.18, 18.49], [2.0, 6.7, 18.73], [5.4, 0.13, 18.83], [1.23, 11.08, 19.1], [4.02, 4.82, 19.42], [1.57, 4.04, 19.52], [4.36, 11.25, 19.85], [0.18, 8.68, 20.05], [3.61, 2.26, 20.26], [2.63, 5.68, 20.36], [1.93, 13.42, 20.51], [0.22, 12.39, 20.42], [2.63, 9.64, 20.74], [3.63, 7.2, 21.1], [0.74, 6.05, 21.08], [5.36, 3.69, 21.45], [2.96, 1.17, 21.65], [4.78, 0.14, 21.55], [5.52, 7.73, 21.7], [0.9, 11.29, 21.95], [2.94, 4.73, 22.01], [1.44, 2.28, 22.35], [4.35, 9.16, 22.73], [1.28, 8.51, 22.51], [3.92, 2.3, 23.03], [2.67, 13.37, 23.18], [5.43, 6.73, 23.73], [0.21, 10.07, 23.33], [1.35, 5.23, 24.22], [2.39, 3.59, 23.64], [0.05, 0.55, 23.71], [4.63, 11.72, 24.13], [2.1, 10.47, 24.54], [3.01, 6.99, 23.52], [5.35, 5.56, 25.31], [3.91, 4.45, 24.55], [2.74, 12.26, 24.71], [1.46, 2.71, 25.35], [5.13, 9.16, 25.82], [2.06, 7.81, 25.67], [1.41, 13.36, 25.51], [8.62, 0.46, 6.73], [10.24, 6.92, 7.15], [6.24, 4.1, 7.57], [9.28, 10.93, 7.67], [8.2, 1.32, 8.17], [7.34, 8.81, 7.76], [5.75, 7.81, 8.24], [8.4, 5.28, 8.15], [9.25, 2.92, 8.23], [6.28, 1.45, 8.42], [10.86, 12.52, 8.66], [8.49, 9.95, 8.9], [10.25, 8.91, 9.24], [11.14, 3.25, 8.97], [6.54, 6.52, 9.3], [8.72, 0.13, 9.49], [7.1, 11.08, 9.6], [10.07, 4.79, 9.9], [6.89, 3.92, 10.17], [9.54, 11.17, 10.39], [8.05, 8.63, 10.68], [10.4, 2.1, 10.78], [5.82, 5.6, 11.07], [6.37, 13.23, 11.0], [8.17, 12.29, 11.1], [5.76, 9.73, 11.43], [10.43, 7.16, 11.52], [7.66, 6.02, 11.71], [8.63, 3.6, 11.88], [10.98, 0.97, 12.11], [9.16, 13.45, 12.2], [8.53, 7.65, 12.18], [7.58, 11.12, 12.44], [10.99, 4.56, 12.55], [6.81, 2.04, 12.81], [9.6, 9.25, 13.14], [7.16, 8.47, 13.24], [9.95, 2.21, 13.56], [5.77, 13.16, 13.83], [9.18, 6.59, 13.93], [8.23, 10.11, 14.17], [7.6, 4.27, 14.2], [5.78, 3.32, 14.23], [8.18, 0.67, 14.52], [9.13, 11.69, 14.7], [6.34, 10.55, 14.82], [10.97, 8.1, 15.0], [8.57, 5.45, 15.29], [10.39, 4.5, 15.32], [11.02, 12.12, 15.35], [6.38, 2.18, 15.58], [8.56, 9.07, 15.69], [7.15, 6.56, 15.95], [9.95, 0.3, 16.28], [6.81, 12.99, 16.38], [9.61, 6.73, 16.71], [8.19, 4.22, 16.97], [10.38, 11.11, 17.08], [5.74, 1.17, 17.31], [6.37, 8.79, 17.34], [8.19, 7.84, 17.37], [5.78, 5.19, 17.66], [10.42, 2.74, 17.84], [7.62, 1.6, 17.96], [8.58, 12.62, 18.14], [10.98, 9.97, 18.43], [9.16, 9.02, 18.47], [8.53, 3.18, 18.49], [7.58, 6.7, 18.73], [10.99, 0.13, 18.83], [6.81, 11.08, 19.1], [9.6, 4.82, 19.42], [7.16, 4.04, 19.52], [9.95, 11.25, 19.85], [5.78, 8.74, 20.17], [9.07, 2.14, 20.27], [8.17, 5.64, 20.4], [7.54, 13.3, 20.63], [5.72, 12.48, 20.4], [8.18, 9.73, 20.73], [9.05, 7.23, 21.06], [6.35, 6.09, 21.22], [10.92, 3.67, 21.2], [8.59, 1.04, 21.68], [10.25, 13.39, 21.58], [10.95, 7.6, 21.55], [6.32, 11.27, 21.89], [8.5, 4.67, 22.07], [7.21, 2.15, 22.56], [9.98, 9.38, 22.37], [6.89, 8.7, 22.68], [9.77, 2.22, 22.87], [8.33, 13.36, 23.69], [10.45, 6.82, 23.38], [5.73, 10.37, 23.37], [6.89, 4.43, 24.43], [8.46, 3.42, 23.75], [5.71, 0.59, 23.84], [10.34, 11.24, 24.49], [7.27, 10.75, 24.51], [8.12, 6.86, 23.84], [0.35, 6.71, 25.01], [9.87, 4.46, 24.52], [8.67, 12.24, 25.19], [8.75, 2.32, 25.53], [11.17, 8.75, 24.77], [8.65, 8.59, 25.78], [5.21, 2.06, 25.8], [7.02, 0.54, 39.35], [8.88, 12.17, 38.95], [8.88, 1.96, 38.01], [7.02, 10.72, 37.69], [7.02, 13.26, 36.74], [7.02, 2.34, 35.93], [8.88, 11.07, 35.59], [8.88, 1.0, 34.49], [7.02, 12.43, 34.17], [7.02, 3.16, 33.29], [7.02, 0.62, 32.42], [8.88, 12.07, 32.09], [8.91, 1.96, 30.96], [7.02, 10.72, 30.72], [7.05, 13.26, 29.82], [7.04, 2.32, 28.89], [8.81, 11.08, 28.67], [8.87, 1.05, 27.35], [6.96, 12.49, 27.14], [6.89, 3.21, 26.29], [7.02, 7.27, 39.35], [8.88, 5.44, 38.95], [8.88, 8.69, 38.01], [7.02, 3.99, 37.69], [7.02, 6.53, 36.74], [7.02, 9.07, 35.93], [8.88, 4.34, 35.59], [8.88, 7.73, 34.49], [7.02, 5.7, 34.17], [7.02, 9.89, 33.29], [7.02, 7.35, 32.42], [8.88, 5.33, 32.09], [8.88, 8.71, 31.05], [7.03, 3.96, 30.69], [7.01, 6.51, 29.88], [7.04, 9.04, 28.98], [8.88, 4.36, 28.66], [8.87, 7.61, 27.67], [7.01, 5.74, 27.27], [7.11, 9.83, 26.33], [10.74, 0.54, 39.35], [1.43, 12.17, 38.95], [1.43, 1.96, 38.01], [10.74, 10.72, 37.69], [10.74, 13.26, 36.74], [10.74, 2.34, 35.93], [1.43, 11.07, 35.59], [1.43, 1.0, 34.49], [10.74, 12.43, 34.17], [10.74, 3.16, 33.29], [10.74, 0.62, 32.42], [1.43, 12.07, 32.09], [1.43, 1.96, 30.97], [10.73, 10.73, 30.67], [10.75, 13.27, 29.75], [10.79, 2.35, 28.75], [1.33, 11.02, 28.52], [1.46, 0.9, 27.29], [10.55, 12.45, 27.18], [10.75, 3.41, 26.04], [10.74, 7.27, 39.35], [1.43, 5.44, 38.95], [1.43, 8.69, 38.01], [10.74, 3.99, 37.69], [10.74, 6.53, 36.74], [10.74, 9.07, 35.93], [1.43, 4.34, 35.59], [1.43, 7.73, 34.49], [10.74, 5.7, 34.17], [10.74, 9.89, 33.29], [10.74, 7.35, 32.42], [1.43, 5.33, 32.09], [1.43, 8.72, 31.01], [10.76, 3.96, 30.64], [10.75, 6.51, 29.87], [10.67, 9.05, 28.94], [1.5, 4.4, 28.63], [1.42, 7.67, 27.7], [10.76, 5.77, 27.24], [10.35, 9.84, 26.28], [3.29, 0.54, 39.35], [5.15, 12.17, 38.95], [5.15, 1.96, 38.01], [3.29, 10.72, 37.69], [3.29, 13.26, 36.74], [3.29, 2.34, 35.93], [5.16, 11.07, 35.59], [5.16, 1.0, 34.49], [3.29, 12.43, 34.17], [3.3, 3.16, 33.29], [3.29, 0.62, 32.42], [5.16, 12.07, 32.09], [5.15, 1.95, 30.99], [3.27, 10.72, 30.66], [3.22, 13.23, 29.76], [3.26, 2.31, 28.87], [5.22, 11.07, 28.74], [5.14, 0.96, 27.62], [3.45, 12.24, 27.19], [3.46, 3.22, 26.26], [3.29, 7.27, 39.35], [5.15, 5.44, 38.95], [5.15, 8.69, 38.01], [3.29, 3.99, 37.69], [3.29, 6.53, 36.74], [3.29, 9.07, 35.93], [5.16, 4.34, 35.59], [5.16, 7.73, 34.49], [3.29, 5.7, 34.17], [3.3, 9.89, 33.29], [3.29, 7.35, 32.42], [5.16, 5.33, 32.09], [5.15, 8.71, 31.02], [3.29, 3.96, 30.68], [3.32, 6.52, 29.84], [3.3, 9.08, 28.9], [5.18, 4.33, 28.7], [5.2, 7.71, 27.65], [3.44, 5.75, 27.25], [3.16, 9.62, 26.18]], "relaxed_positions_A": [[3.03, 0.46, 6.73], [4.66, 6.92, 7.15], [0.66, 4.1, 7.57], [3.69, 10.93, 7.67], [2.61, 1.32, 8.17], [1.75, 8.81, 7.76], [0.17, 7.81, 8.24], [2.81, 5.28, 8.15], [3.66, 2.92, 8.23], [0.7, 1.45, 8.42], [5.27, 12.52, 8.66], [2.9, 9.95, 8.9], [4.67, 8.91, 9.24], [5.56, 3.25, 8.97], [0.96, 6.52, 9.3], [3.14, 0.13, 9.49], [1.52, 11.08, 9.6], [4.48, 4.79, 9.9], [1.3, 3.92, 10.17], [3.95, 11.17, 10.39], [2.47, 8.63, 10.68], [4.81, 2.1, 10.78], [0.23, 5.6, 11.07], [0.78, 13.23, 11.0], [2.58, 12.29, 11.1], [0.18, 9.73, 11.43], [4.84, 7.16, 11.52], [2.07, 6.02, 11.71], [3.04, 3.6, 11.88], [5.39, 0.97, 12.11], [3.58, 13.45, 12.2], [2.94, 7.65, 12.18], [2.0, 11.12, 12.44], [5.4, 4.56, 12.55], [1.23, 2.04, 12.81], [4.02, 9.25, 13.14], [1.57, 8.47, 13.24], [4.36, 2.21, 13.56], [0.18, 13.16, 13.83], [3.59, 6.59, 13.93], [2.64, 10.11, 14.17], [2.01, 4.27, 14.2], [0.19, 3.32, 14.23], [2.6, 0.67, 14.52], [3.55, 11.69, 14.7], [0.76, 10.55, 14.82], [5.39, 8.1, 15.0], [2.99, 5.45, 15.29], [4.8, 4.5, 15.32], [5.43, 12.12, 15.35], [0.8, 2.18, 15.58], [2.98, 9.07, 15.69], [1.57, 6.56, 15.95], [4.36, 0.3, 16.28], [1.22, 12.99, 16.38], [4.02, 6.73, 16.71], [2.61, 4.22, 16.97], [4.79, 11.11, 17.08], [0.15, 1.17, 17.31], [0.78, 8.79, 17.34], [2.6, 7.84, 17.37], [0.2, 5.19, 17.66], [4.83, 2.74, 17.84], [2.04, 1.6, 17.96], [2.99, 12.62, 18.14], [5.39, 9.97, 18.43], [3.58, 9.02, 18.47], [2.95, 3.18, 18.49], [2.0, 6.7, 18.73], [5.4, 0.13, 18.83], [1.23, 11.08, 19.1], [4.02, 4.82, 19.42], [1.57, 4.04, 19.52], [4.36, 11.25, 19.85], [0.19, 8.71, 20.05], [3.56, 2.27, 20.25], [2.62, 5.69, 20.37], [1.97, 13.4, 20.49], [0.23, 12.37, 20.44], [2.65, 9.66, 20.78], [3.61, 7.19, 21.11], [0.72, 6.08, 21.07], [5.37, 3.7, 21.44], [2.98, 1.12, 21.66], [4.81, 0.21, 21.53], [5.52, 7.69, 21.75], [0.89, 11.32, 21.94], [2.91, 4.73, 21.99], [1.46, 2.26, 22.35], [4.33, 9.15, 22.76], [1.27, 8.53, 22.53], [3.89, 2.33, 23.04], [2.71, 13.31, 23.17], [5.42, 6.59, 23.54], [0.22, 10.1, 23.36], [1.37, 5.32, 24.14], [2.38, 3.59, 23.58], [0.0, 0.48, 23.68], [4.59, 11.69, 24.24], [2.02, 10.56, 24.57], [3.06, 7.05, 23.59], [5.34, 5.46, 25.39], [3.86, 4.45, 24.53], [2.72, 12.36, 24.84], [1.44, 2.91, 25.27], [5.1, 9.25, 25.89], [2.02, 7.87, 25.67], [1.49, 13.68, 25.43], [8.62, 0.46, 6.73], [10.24, 6.92, 7.15], [6.24, 4.1, 7.57], [9.28, 10.93, 7.67], [8.2, 1.32, 8.17], [7.34, 8.81, 7.76], [5.75, 7.81, 8.24], [8.4, 5.28, 8.15], [9.25, 2.92, 8.23], [6.28, 1.45, 8.42], [10.86, 12.52, 8.66], [8.49, 9.95, 8.9], [10.25, 8.91, 9.24], [11.14, 3.25, 8.97], [6.54, 6.52, 9.3], [8.72, 0.13, 9.49], [7.1, 11.08, 9.6], [10.07, 4.79, 9.9], [6.89, 3.92, 10.17], [9.54, 11.17, 10.39], [8.05, 8.63, 10.68], [10.4, 2.1, 10.78], [5.82, 5.6, 11.07], [6.37, 13.23, 11.0], [8.17, 12.29, 11.1], [5.76, 9.73, 11.43], [10.43, 7.16, 11.52], [7.66, 6.02, 11.71], [8.63, 3.6, 11.88], [10.98, 0.97, 12.11], [9.16, 13.45, 12.2], [8.53, 7.65, 12.18], [7.58, 11.12, 12.44], [10.99, 4.56, 12.55], [6.81, 2.04, 12.81], [9.6, 9.25, 13.14], [7.16, 8.47, 13.24], [9.95, 2.21, 13.56], [5.77, 13.16, 13.83], [9.18, 6.59, 13.93], [8.23, 10.11, 14.17], [7.6, 4.27, 14.2], [5.78, 3.32, 14.23], [8.18, 0.67, 14.52], [9.13, 11.69, 14.7], [6.34, 10.55, 14.82], [10.97, 8.1, 15.0], [8.57, 5.45, 15.29], [10.39, 4.5, 15.32], [11.02, 12.12, 15.35], [6.38, 2.18, 15.58], [8.56, 9.07, 15.69], [7.15, 6.56, 15.95], [9.95, 0.3, 16.28], [6.81, 12.99, 16.38], [9.61, 6.73, 16.71], [8.19, 4.22, 16.97], [10.38, 11.11, 17.08], [5.74, 1.17, 17.31], [6.37, 8.79, 17.34], [8.19, 7.84, 17.37], [5.78, 5.19, 17.66], [10.42, 2.74, 17.84], [7.62, 1.6, 17.96], [8.58, 12.62, 18.14], [10.98, 9.97, 18.43], [9.16, 9.02, 18.47], [8.53, 3.18, 18.49], [7.58, 6.7, 18.73], [10.99, 0.13, 18.83], [6.81, 11.08, 19.1], [9.6, 4.82, 19.42], [7.16, 4.04, 19.52], [9.95, 11.25, 19.85], [5.76, 8.76, 20.19], [9.0, 2.15, 20.28], [8.17, 5.66, 20.41], [7.56, 13.24, 20.61], [5.74, 12.46, 20.42], [8.15, 9.76, 20.79], [9.06, 7.25, 21.01], [6.35, 6.09, 21.08], [10.9, 3.62, 21.15], [8.53, 0.98, 21.76], [10.3, 13.47, 21.49], [10.95, 7.64, 21.57], [6.21, 11.31, 21.96], [8.54, 4.69, 22.07], [7.2, 2.18, 22.58], [9.99, 9.43, 22.35], [6.87, 8.71, 22.71], [9.78, 2.25, 22.87], [8.41, 13.33, 23.51], [10.39, 6.89, 23.34], [5.68, 10.36, 23.47], [6.95, 4.42, 24.46], [8.53, 3.47, 23.72], [5.74, 0.54, 23.85], [10.38, 11.35, 24.46], [7.26, 10.84, 24.49], [8.07, 6.92, 23.94], [0.33, 6.74, 24.96], [9.91, 4.5, 24.51], [8.69, 12.23, 25.28], [8.73, 2.4, 25.54], [11.13, 8.77, 24.78], [8.64, 8.67, 25.82], [5.22, 2.03, 25.81], [7.01, 0.59, 39.41], [8.88, 12.22, 39.01], [8.88, 2.01, 38.06], [7.02, 10.77, 37.74], [7.01, 13.31, 36.8], [7.02, 2.39, 35.99], [8.88, 11.12, 35.64], [8.88, 1.05, 34.54], [7.02, 12.48, 34.22], [7.02, 3.21, 33.35], [7.02, 0.67, 32.48], [8.88, 12.12, 32.14], [8.9, 2.02, 31.01], [7.02, 10.76, 30.75], [7.03, 13.3, 29.88], [7.03, 2.35, 28.91], [8.84, 11.14, 28.71], [8.9, 1.09, 27.38], [7.04, 12.56, 27.25], [6.86, 3.23, 26.31], [7.01, 7.32, 39.41], [8.88, 5.49, 39.01], [8.88, 8.74, 38.06], [7.02, 4.04, 37.74], [7.01, 6.58, 36.8], [7.02, 9.12, 35.99], [8.88, 4.39, 35.64], [8.88, 7.78, 34.54], [7.02, 5.75, 34.22], [7.02, 9.94, 33.35], [7.02, 7.4, 32.48], [8.88, 5.38, 32.14], [8.87, 8.76, 31.07], [7.02, 4.0, 30.73], [7.01, 6.55, 29.92], [7.03, 9.08, 28.98], [8.9, 4.4, 28.71], [8.86, 7.66, 27.66], [7.0, 5.77, 27.33], [7.12, 9.92, 26.35], [10.74, 0.59, 39.41], [1.43, 12.22, 39.01], [1.43, 2.01, 38.06], [10.74, 10.77, 37.74], [10.74, 13.31, 36.8], [10.74, 2.39, 35.99], [1.43, 11.12, 35.64], [1.43, 1.05, 34.54], [10.74, 12.48, 34.22], [10.74, 3.21, 33.35], [10.74, 0.67, 32.48], [1.43, 12.12, 32.14], [1.43, 2.02, 31.01], [10.74, 10.77, 30.72], [10.76, 13.31, 29.82], [10.8, 2.39, 28.79], [1.35, 11.09, 28.6], [1.47, 0.87, 27.34], [10.58, 12.5, 27.24], [10.71, 3.4, 26.07], [10.74, 7.32, 39.41], [1.43, 5.49, 39.01], [1.43, 8.74, 38.06], [10.74, 4.04, 37.74], [10.74, 6.58, 36.8], [10.74, 9.12, 35.99], [1.43, 4.39, 35.64], [1.43, 7.78, 34.54], [10.74, 5.75, 34.22], [10.74, 9.94, 33.35], [10.74, 7.4, 32.48], [1.43, 5.38, 32.14], [1.43, 8.75, 31.02], [10.76, 4.0, 30.68], [10.73, 6.56, 29.88], [10.67, 9.1, 28.95], [1.48, 4.45, 28.66], [1.4, 7.69, 27.67], [10.73, 5.81, 27.24], [10.33, 9.94, 26.25], [3.29, 0.59, 39.41], [5.15, 12.22, 39.01], [5.15, 2.01, 38.06], [3.29, 10.77, 37.74], [3.29, 13.31, 36.8], [3.29, 2.39, 35.99], [5.15, 11.12, 35.64], [5.15, 1.05, 34.54], [3.29, 12.48, 34.22], [3.29, 3.21, 33.35], [3.29, 0.67, 32.48], [5.15, 12.12, 32.14], [5.15, 2.0, 31.02], [3.28, 10.75, 30.7], [3.25, 13.28, 29.85], [3.25, 2.35, 28.88], [5.21, 11.12, 28.74], [5.13, 0.94, 27.63], [3.39, 12.32, 27.29], [3.5, 3.24, 26.26], [3.29, 7.32, 39.41], [5.15, 5.49, 39.01], [5.15, 8.74, 38.06], [3.29, 4.04, 37.74], [3.29, 6.58, 36.8], [3.29, 9.12, 35.99], [5.15, 4.39, 35.64], [5.15, 7.78, 34.54], [3.29, 5.75, 34.22], [3.29, 9.94, 33.35], [3.29, 7.4, 32.48], [5.15, 5.38, 32.14], [5.15, 8.76, 31.03], [3.29, 4.01, 30.72], [3.33, 6.56, 29.88], [3.3, 9.09, 28.92], [5.17, 4.37, 28.73], [5.21, 7.73, 27.57], [3.45, 5.78, 27.28], [3.09, 9.71, 26.17]], "largest_force_eV_per_A": 0.076}, "notes_on_the_results": {"warnings": ["SrNb₂O₆'s bare levels, and so the dipole, are those of its partly filled plane, and may be far from a real surface's. So may the line-up, where the crystals hardly bond.", "The Fermi level has reached r²SCAN's own conduction band, whose carriers hold it back, so the barriers are less sure. The edges are read just behind the relaxed atoms.", "The joined cell has rearranged, moving an atom of O in SrNb₂O₆ by 3.1 Å, and another search could end elsewhere.", "The crystals have begun to react or mix, and the values include that. These atoms have lost at least half of their shortest bonds to their own crystal, and are bonded to the other: 4 O of SrNb₂O₆ (from Nb to Hf)."]}, "run_times": ["structure search with the learned potential PET-MAD and D3 (336 atoms): 1,396 s on 16 vCPUs (AMD EPYC).", "r²SCAN+rVV10 potentials and edges of a bulk crystal in our DFT code (36 atoms): 17 s on 16 vCPUs (AMD EPYC).", "HSE06 band edges of a bulk crystal in our DFT code (36 atoms): 12 s on 60 vCPUs (AMD EPYC).", "r²SCAN+rVV10 relaxation of a slab in our DFT code, 8 runs (120 to 336 atoms): 324 to 4,265 s each on 16 vCPUs (AMD EPYC, Intel Xeon).", "r²SCAN+rVV10 single point of a slab in our DFT code, 3 runs (336 atoms): 695 to 988 s each on 60 vCPUs (Intel Xeon).", "r²SCAN+rVV10 single point of a slab in our DFT code, 4 runs (120 to 216 atoms): 130 to 298 s each on 16 vCPUs (AMD EPYC)."]}